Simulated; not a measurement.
{"reaction": "AlCl3 + Zn(C2H5)2 → Al(C2H5)Cl2 + Zn(C2H5)Cl", "what": "Exchange of ligands in the gas: Cl on Al changes places with C2H5 on the Zn of Zn(C2H5)2.", "about": "One reaction of two uncharged molecules in the gas. The first is a precursor for atomic layer or chemical vapour deposition, a fragment of one or the product of its earlier exchanges, and the other a co-reactant, etchant, by-product or radical that it may meet. Such reactions run where doses overlap, and are only analogues of those on a surface. The reaction was listed by rule, so the same pair may react faster in another way, and its molecules may never have been made. Each is taken as a monomer, though some, such as BH3 and many of Al's, dimerise. Formulas show which atoms are joined, and no multiple bonds.", "method": {"program": "PySCF 2.15.1, in Gaussian basis sets with density fitting. Elements beyond Kr have scalar-relativistic core potentials, and lighter ones no relativity.", "search": "The learned potential OrbMol-v2 searched each molecule's shapes, conformers and spins. It sought the path from random guesses with the bonds half made, and by drawing the free molecules together, and followed each saddle down on both sides. Isomers of one complex are taken to interconvert freely.", "structures": "The lowest few forms of each molecule and the lowest path's saddles were relaxed in ωB97X-D3(BJ), in def2-TZVP with def2-SVP on C and H. So were that path's intermediates, and the reactants' complex and the deepest one where the potential binds them by over 34 kJ/mol, in one whole spin. That functional also gave the harmonic vibrations (by finite differences), the dipoles, the Mayer bond orders and the Hirshfeld charges, whose free atoms are spherical, spin-restricted Hartree–Fock ones.", "energies": "Single points on those structures in def2-TZVPD, with no counterpoise correction. ωB97M-V is the main method, and each molecule has the spin that is lowest in it. Open shells are unrestricted, and so is a singlet saddle, pair's complex or molecule with a partly filled d shell, where ωB97X-D3(BJ) finds that lower. Those states were tested for stability only in that functional, from which the others start. The d⁰ molecules of Cr, Ru and Os were tested too, unless a doubt says otherwise, but are taken as open shells only where all four functionals prefer that by 8 kJ/mol or more, since exact exchange favours it. Other singlet molecules are restricted and untested. r²SCAN has no exact exchange, and usually puts barriers too low. Spin–orbit coupling is left out, but for the levels of free O, OH and halogen atoms, which are from separate first-order PBE0 runs in our DFT code.", "CCSD(T)": "On restricted Hartree–Fock orbitals with a frozen core, in def2-TZVPP, plus MP2's change on going to def2-QZVPP. It isn't extrapolated to a complete basis. Transition metals' outer s and p shells, and the d shells of Ga to Br and In to I, are correlated in these valence bases with no counterpoise correction, which overbinds their saddles and complexes (by up to 26 kJ/mol, or 39%, in a few tests in MP2).", "thermal_terms": "Ideal gases at 1 bar, of rigid rotors with unscaled harmonic vibrations, each in one conformer. The entropy of modes under about 100 cm⁻¹ is damped by Grimme's formula. All the methods share these terms.", "rates": "Transition-state theory from the free reactants over each saddle, with Eckart's tunnelling. That is in series with their meeting, as hard spheres 5 Å across, and with the products' parting, by detailed balance with such a meeting (or for a single product, with its falling apart at kT/h). They're forward rates, in the limit of high pressure, with any complex in a steady state. An error of 10 kJ/mol changes one eightfold at 300 °C. The shared entropies' error can be tenfold too, and isn't in the spread."}, "known_errors": ["Against measurements on small molecules, ωB97M-V missed three of our five marks. Its reaction enthalpies are off by 7 kJ/mol on average (8%) in 27 cases with no transition metal, which passed, and by 20 (24%) in 14 with one, which missed. Its 16 rates of abstraction are off threefold on average, which passed. Its 12 other rates are off twentyfold, and their changes between like cases by 106%, which missed. The worst are its only two of transition metals: Ti(NMe2)4 with NH3 is ten million times too slow, for no known reason, and Fe(CO)4 with H2, which changes spin, 20,000 times too fast. Its 20 activation energies are off by 7 kJ/mol (42%), which missed. In that order CCSD(T), which lacks that Ti case, is off by 6%, 16%, elevenfold, eightfold and 21%. Four more cases have no calculated rate. Nearly all the rates are of silanes and germanes, and none is of Mo, W, Ru, Rh or Ir, nor of an exchange between centres, a silylation, an addition to an oxo or a transfer of O.", "In 47 random cases with a rate, most of them small, a separate search from other random starts gave one over ten times higher in 1 (2%), by 300,000 times, and over ten times lower in 2.", "DFT refines only the potential's lowest saddle for a stage, unless that fails. "], "molecules": {"AlCl3": {"spin": "singlet", "reacting_bonds": ["Al–Cl 2.07 Å, order 1.27"], "charges_e": ["Al +0.54"], "dipole_D": 0.0, "symmetry_number": 6}, "Zn(C2H5)2": {"spin": "singlet", "reacting_bonds": ["Zn–C 1.96 Å, order 0.97"], "charges_e": ["Zn +0.48"], "dipole_D": 0.13, "symmetry_number": 2}, "Al(C2H5)Cl2": {"spin": "singlet", "reacting_bonds": ["Al–C 1.93 Å, order 1.09"], "charges_e": ["Al +0.55"], "dipole_D": 2.18, "symmetry_number": 1}, "Zn(C2H5)Cl": {"spin": "singlet", "reacting_bonds": ["Zn–Cl 2.11 Å, order 1.02"], "charges_e": ["Zn +0.50"], "dipole_D": 2.61, "symmetry_number": 1}}, "reaction_enthalpy_at_298_K_kJ_mol": {"ωB97M-V": -26.6, "PW6B95-D3(BJ)": -27.8, "PBE0-D3(BJ)": -28.1, "r²SCAN-D4": -23.3, "CCSD(T)": -18.1, "range": "10.0 kJ/mol, 40% of their mean size", "signs": "agree"}, "of_which_zero_point_kJ_mol": 1.3, "reaction_entropy_at_298_K_J_mol_K": 9.3, "ωB97M-V_reaction_free_energy_at_1_bar_kJ_mol": {"100 °C": -30.0, "200 °C": -30.8, "300 °C": -31.6, "400 °C": -32.3}, "paths": [{"whole_spin": "singlet", "tries": 80, "path": "The lowest found. A lower one may exist.", "stages": [{"no_barrier": "On the potential the free reactants can fall together into the products' complex with no barrier. ωB97X-D3(BJ) single points at 27 places on that approach, from +2 to -167 kJ/mol over those molecules in their lowest spins, show none over 4 kJ/mol, though one between two of them wouldn't show, and that functional and basis tend to bind more than ωB97M-V does."}], "lowest_complexes_found": [{"what": "the products' complex", "enthalpy_over_the_free_reactants_at_298_K_kJ_mol": {"ωB97M-V": -137.7, "PW6B95-D3(BJ)": -140.4, "PBE0-D3(BJ)": -142.5, "r²SCAN-D4": -137.3, "range": "5.2 kJ/mol, 4% of their mean size", "signs": "agree"}, "entropy_at_298_K_J_mol_K": -157.2, "parting": ["Al–Cl 2.27 Å, order 0.66", "Zn–C 4.46 Å, order 0.00"], "forming": ["Al–C 1.93 Å, order 1.07", "Zn–Cl 2.32 Å, order 0.56"], "other_bonds_between_the_two": ["Cl–Zn 2.35 Å, order 0.53"], "charge_on_the_first_reactants_atoms_e": -0.12}, {"what": "the reactants' complex", "enthalpy_over_the_free_reactants_at_298_K_kJ_mol": {"ωB97M-V": -44.5, "PW6B95-D3(BJ)": -50.3, "PBE0-D3(BJ)": -46.5, "r²SCAN-D4": -45.5, "range": "5.8 kJ/mol, 12% of their mean size", "signs": "agree"}, "entropy_at_298_K_J_mol_K": -178.9, "parting": ["Al–Cl 2.11 Å, order 1.12", "Zn–C 1.99 Å, order 0.89"], "forming": ["Al–C 3.04 Å, order 0.04", "Zn–Cl 2.92 Å, order 0.12"], "other_bonds_between_the_two": ["Al–C 2.33 Å, order 0.33", "Al–H 2.06 Å, order 0.15", "Al–H 2.07 Å, order 0.14"], "charge_on_the_first_reactants_atoms_e": -0.11}]}], "rates": {"no_saddle": "The methods enter only by the reaction's free energy, so their agreement says nothing of the rate's error.", "°C": [100, 200, 300, 400], "log10_rate_constant_cm3_per_molecule_and_s": {"hard spheres": [-9.6, -9.5, -9.5, -9.4]}, "ωB97M-V_log10_chance_per_collision": [0.0, 0.0, 0.0, 0.0], "ωB97M-V_limited_at_300_°C_by": "the reactants' meeting, so this is only a ceiling, and the need to line up can make the real rate far lower"}, "run_times": ["search over shapes, conformers and spins, with the learned potential OrbMol-v2, 4 runs (4 to 15 atoms): 13 to 30 s each on 4 vCPUs (AMD EPYC).", "ωB97X-D3(BJ) relaxations and vibrations, and single points in four functionals, in PySCF, 2 runs (4 to 9 atoms): 68 to 205 s each on 4 vCPUs (AMD EPYC).", "ωB97X-D3(BJ) relaxations and vibrations, and single points in four functionals, in PySCF, 2 runs (10 to 15 atoms): 275 to 303 s each on 8 vCPUs (AMD EPYC).", "search for a reaction's path, with the learned potential OrbMol-v2 (19 atoms): 565 s on 16 vCPUs (AMD EPYC).", "ωB97X-D3(BJ) single points along a path, in PySCF (19 atoms): 329 s on 16 vCPUs (AMD EPYC).", "ωB97X-D3(BJ) relaxation of a complex, its vibrations, and single points in four functionals, in PySCF, 2 runs (19 atoms): 1,166 to 1,319 s each on 16 vCPUs (AMD EPYC).", "CCSD(T) in a triple-zeta basis, and MP2 in that and a quadruple-zeta one, in PySCF (4 atoms): 81 s on 4 vCPUs (AMD EPYC).", "CCSD(T) in a triple-zeta basis, and MP2 in that and a quadruple-zeta one, in PySCF (15 atoms): 1,568 s on 16 vCPUs (AMD EPYC).", "CCSD(T) in a triple-zeta basis, and MP2 in that and a quadruple-zeta one, in PySCF, 2 runs (9 to 10 atoms): 237 to 350 s each on 8 vCPUs (AMD EPYC)."]}